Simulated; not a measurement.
{"material": "P-4m2 AlInP₂(100) [zincblende (110)] on P4/nmm LaCuOSe(102)", "family": "junctions of semiconductors and insulators", "design": {"substrate": "LaCuOSe", "film": "AlInP2", "fit": 1}, "method": "One abrupt interface between two stoichiometric slabs in vacuum, at 0 K, with the film strained to the substrate. Indices are on the axes of each space group's standard setting. Each crystal was relaxed beforehand in r²SCAN+rVV10 in VASP. The learned potential PET-MAD ranked its faces and endings, and with D3 chose the arrangement, and but for magnetic metals and some other magnets set the film's thinning and inner displacements and each slab's far face, which DFT holds as they are. r²SCAN+rVV10 in our DFT code (PAW, 480 eV, dipole correction) relaxed up to 6 Å on each side of the interface, and the same atoms of each slab alone, for up to three pairs of endings. The values are those of the pair with the highest work of separation less the cost of its two cuts, which is the potential's less what the bare slabs gain in DFT. Band edges are those of the unstrained bulk crystals in HSE06, plus any spin–orbit shift from r²SCAN in VASP, lined up by the atoms' potentials in each slab's middle, and followed to the interface along any field there.", "check_against_measurements": {"summary": "The valence offsets were compared with published measurements on 103 pairs, whatever face was measured, and the conduction offsets on 40, many of them derived from measured gaps. They were 0.91 and 0.93 eV off (root mean square). Half of the valence offsets were within 0.38 eV, but 19 missed by over 1 eV, and the worst by 3.9 eV. Sorted afterwards, those with a face that is said to be made neutral by a partly filled plane, or with a warning of a field, did no better than predicting no change, and those with a gap of over 6 eV were about 1.2 eV off. The work and the dipole are unchecked. About a fifth of the library was added after this comparison: most of its magnets, ordered alloys and semimetals, every crystal of over 24 atoms, and those with Pr, Nd or a noble gas.", "properties": {"valence offset": {"bar": "missed, with a mean error in a change of 0.92 eV, against a bar of 0.35 and 1.76 for predicting no change", "least_change_taken_as_resolved": "0.95 eV"}, "conduction offset": {"bar": "missed, with a mean error in a change of 0.70 eV, against a bar of 0.35 and 1.42 for predicting no change", "least_change_taken_as_resolved": "0.95 eV"}}}, "warnings": ["Under this face, AlInP₂'s ordered cell has planes with unlike shares of In and Al, where a random alloy's are alike. So its bare levels and the values belong to this ordering and ending, and needn't be the alloy's.", "AlInP₂ is a small ordered cell, which stands for a crystal whose mixed atoms are usually disordered. Its gap and band edges may differ from a random one's by a few tenths of an eV.", "Nothing tests how far the two crystals would react in time, or whether this interface could be grown. Other faces, endings or oxygen contents can give very different values."], "substrate": {"formula": "LaCuOSe", "space_group": "P4/nmm", "lattice_lengths_A": [4.043, 4.043, 8.748], "face": "(102)", "cells_in_the_ending": 1, "outer_planes_before_relaxing": "CuO, LaSe at 0.6 Å, LaSe at 0.9 Å, CuO at 1.5 Å", "on_the_relaxed_bare_face": "each element's outermost atom lies at a depth of 0.0 Å for O, 0.4 Å for Se, 0.6 Å for Cu and 0.7 Å for La", "hse06_gap_eV": 2.62, "r2scan_rvv10_gap_without_spin_orbit_coupling_eV": 1.82, "spin_orbit_coupling_included": true, "bare_ionisation_energy_eV": 4.49, "bare_electron_affinity_eV": 1.86}, "film": {"formula": "AlInP2", "space_group": "P-4m2", "lattice_lengths_A": [4.0, 4.0, 5.688], "face": "(100)", "cells_in_the_ending": 1, "outer_planes_before_relaxing": "AlP, InP at 2.0 Å", "on_the_relaxed_bare_face": "each element's outermost atom lies at a depth of 0.0 Å for P, 0.7 Å for Al and 2.0 Å for In", "note": "The lattice lengths are the unstrained crystal's, and the bare levels the strained film's.", "hse06_gap_eV": 2.19, "r2scan_rvv10_gap_without_spin_orbit_coupling_eV": 1.84, "spin_orbit_coupling_included": true, "bare_ionisation_energy_eV": 6.06, "bare_electron_affinity_eV": 3.87}, "fit": "2 cells of AlInP₂(100) on 1 of LaCuOSe(102), with [010] along [010], in 48.2 Å² and 96 atoms; the film is strained by +4.7% and +1.1% in the plane and −2.0% along its normal", "values": {"valence_offset_eV": -0.25, "conduction_offset_eV": -0.69, "work_of_separation_J_per_m2": 1.06, "shortest_distance_across_A": 1.79, "interface_dipole_eV": 1.32, "alignment": "staggered (type II), with the lower conduction edge in AlInP₂ and the higher valence edge in LaCuOSe"}, "standard_errors": {}, "definitions": {"valence_offset_eV": "The film's valence edge less the substrate's.", "conduction_offset_eV": "The film's conduction edge less the substrate's.", "work_of_separation_J_per_m2": "The energy to part the interface into two relaxed slabs, with the film still strained.", "shortest_distance_across_A": "The shortest distance between an atom of the substrate and one of the film.", "interface_dipole_eV": "How far joining raises the film's levels against the substrate's, from where a common vacuum level puts them."}, "search": ["the learned potential PET-MAD, with D3's dispersion, relaxed 32 placings of 2 pairs of endings, and has a work of separation of 1.09 J/m² for this one", "LaCuOSe ends, before relaxing and in one cell of its face, in CuO, LaSe at 0.6 Å, LaSe at 0.9 Å, CuO at 1.5 Å", "AlInP₂ ends, before relaxing and in one cell of its face, in AlP, InP at 2.0 Å", "AlInP₂'s indices are on its ordered cell's axes, and its (100) is the (110) face of its parent zincblende"], "other_endings": ["in the same DFT with AlInP₂ ending in InP, AlP at 2.0 Å, which ranks 0.20 J/m² behind: valence offset −0.48 eV, conduction offset −0.92 eV, dipole +0.95 eV and work of separation 0.86 J/m², with a bare ionisation energy of 5.92 eV for AlInP₂ and In–O nearest across (its joined cell's furthest atom, of Cu, moved 0.52 Å)"], "bonding": "shortest distance across 1.79 Å (Al–O, the film's atom first); contacts within 1.17 times their covalent radii and 0.7 Å of both atoms' shortest: Al–O 2.1 per nm² at 1.79 Å, P–Cu 2.1 per nm² at 2.35 Å, Al–Cu 2.1 per nm² at 2.53 Å, P–La 4.2 per nm² at 3.19–3.37 Å", "structure": {"cell_A": [[4.043, 0.0, 0.0], [0.0, 11.912, 0.0], [0.0, 0.0, 53.76]], "symbols": "Cu O Se La La Se Cu O Cu O Se La La Se Cu O Cu O Se La La Se Cu O Cu O Se La La Se Cu O Cu O Se La La Se Cu O Cu O Se La La Se Cu O Cu O Se La La Se Cu O In P Al P In P Al P In P Al P In P Al P In P Al P In P Al P In P Al P In P Al P In P Al P In P Al P", "substrate_atoms": 56, "positions_from_the_learned_potential_A": [[0.0, 7.51, 7.96], [0.0, 1.4, 7.45], [4.04, 9.9, 7.8], [4.04, 3.62, 8.12], [2.02, 0.49, 8.19], [2.02, 6.24, 8.2], [2.02, 8.87, 8.89], [2.02, 2.75, 8.89], [0.01, 10.06, 10.27], [4.04, 4.1, 10.37], [0.0, 0.61, 10.83], [4.04, 6.41, 11.0], [2.02, 3.21, 11.24], [2.02, 9.0, 11.35], [2.02, 11.44, 11.81], [2.02, 5.49, 11.83], [0.0, 0.94, 13.3], [0.0, 6.89, 13.3], [0.0, 3.39, 13.79], [0.0, 9.17, 13.95], [2.02, 5.99, 14.14], [2.02, 11.77, 14.3], [2.02, 2.31, 14.79], [2.02, 8.26, 14.79], [0.0, 3.68, 16.27], [0.0, 9.64, 16.27], [0.0, 6.13, 16.76], [0.0, 0.0, 16.92], [2.02, 8.73, 17.11], [2.02, 2.6, 17.27], [2.02, 5.05, 17.76], [2.02, 11.01, 17.76], [0.0, 6.42, 19.24], [0.0, 0.47, 19.24], [0.0, 8.88, 19.73], [0.0, 2.75, 19.89], [2.02, 11.47, 20.08], [2.02, 5.34, 20.24], [2.02, 7.8, 20.73], [2.02, 1.84, 20.73], [4.02, 9.15, 22.21], [0.01, 3.22, 22.24], [4.02, 11.64, 22.56], [4.04, 5.5, 22.84], [2.03, 2.29, 23.06], [2.0, 8.04, 23.21], [1.99, 10.51, 23.49], [2.03, 4.6, 23.73], [4.01, 11.89, 25.0], [4.0, 6.1, 25.17], [0.49, 2.33, 25.9], [3.94, 8.41, 25.78], [1.97, 5.13, 26.0], [1.96, 10.73, 25.9], [2.53, 1.14, 26.73], [1.89, 7.61, 26.87], [3.66, 3.94, 45.74], [1.64, 8.57, 46.31], [1.64, 7.33, 44.3], [3.66, 5.99, 44.27], [3.65, 4.36, 42.25], [1.63, 8.71, 42.29], [1.63, 7.35, 40.32], [3.65, 6.02, 40.32], [3.65, 4.37, 38.36], [1.63, 8.73, 38.36], [1.63, 7.35, 36.4], [3.65, 6.02, 36.4], [3.65, 4.37, 34.44], [1.63, 8.73, 34.44], [1.61, 7.39, 32.46], [3.63, 6.07, 32.51], [3.67, 4.42, 30.58], [1.6, 8.69, 30.42], [1.83, 7.13, 28.6], [3.84, 5.8, 28.5], [3.66, 9.9, 45.74], [1.64, 2.62, 46.31], [1.64, 1.37, 44.3], [3.66, 0.04, 44.27], [3.65, 10.32, 42.25], [1.63, 2.75, 42.29], [1.63, 1.4, 40.32], [3.65, 0.06, 40.32], [3.65, 10.33, 38.36], [1.63, 2.78, 38.36], [1.63, 1.4, 36.4], [3.65, 0.06, 36.4], [3.65, 10.33, 34.44], [1.63, 2.78, 34.44], [1.66, 1.35, 32.53], [3.68, 0.0, 32.44], [3.59, 10.28, 30.42], [1.63, 2.89, 30.7], [1.5, 1.28, 29.04], [3.53, 0.18, 28.6]], "relaxed_positions_A": [[0.0, 7.51, 7.96], [0.0, 1.4, 7.45], [4.04, 9.9, 7.8], [4.04, 3.62, 8.12], [2.02, 0.49, 8.19], [2.02, 6.24, 8.2], [2.02, 8.87, 8.89], [2.02, 2.75, 8.89], [0.01, 10.06, 10.27], [4.04, 4.1, 10.37], [0.0, 0.61, 10.83], [4.04, 6.41, 11.0], [2.02, 3.21, 11.24], [2.02, 9.0, 11.35], [2.02, 11.44, 11.81], [2.02, 5.49, 11.83], [0.0, 0.94, 13.3], [0.0, 6.89, 13.3], [0.0, 3.39, 13.79], [0.0, 9.17, 13.95], [2.02, 5.99, 14.14], [2.02, 11.77, 14.3], [2.02, 2.31, 14.79], [2.02, 8.26, 14.79], [0.0, 3.68, 16.27], [0.0, 9.64, 16.27], [0.0, 6.13, 16.76], [0.0, 0.0, 16.92], [2.02, 8.73, 17.11], [2.02, 2.6, 17.27], [2.02, 5.05, 17.76], [2.02, 11.01, 17.76], [0.0, 6.42, 19.24], [0.0, 0.47, 19.24], [0.0, 8.88, 19.73], [0.0, 2.75, 19.89], [2.02, 11.47, 20.08], [2.02, 5.34, 20.24], [2.02, 7.8, 20.73], [2.02, 1.84, 20.73], [4.02, 9.16, 22.22], [0.01, 3.21, 22.25], [4.02, 11.63, 22.57], [4.04, 5.49, 22.87], [2.03, 2.28, 23.07], [2.0, 8.02, 23.19], [1.99, 10.49, 23.5], [2.04, 4.59, 23.76], [4.0, 11.87, 25.02], [4.01, 6.09, 25.2], [0.45, 2.33, 25.87], [3.96, 8.38, 25.78], [1.98, 5.09, 26.04], [1.96, 10.74, 25.9], [2.48, 1.16, 26.74], [1.9, 7.62, 26.89], [3.67, 3.96, 45.77], [1.65, 8.59, 46.35], [1.65, 7.34, 44.33], [3.67, 6.01, 44.31], [3.67, 4.38, 42.29], [1.65, 8.72, 42.33], [1.64, 7.37, 40.36], [3.66, 6.04, 40.36], [3.66, 4.39, 38.4], [1.64, 8.75, 38.4], [1.64, 7.37, 36.44], [3.66, 6.04, 36.44], [3.66, 4.39, 34.48], [1.64, 8.75, 34.48], [1.61, 7.4, 32.49], [3.63, 6.08, 32.54], [3.68, 4.43, 30.61], [1.6, 8.71, 30.44], [1.83, 7.14, 28.62], [3.85, 5.8, 28.52], [3.67, 9.92, 45.77], [1.65, 2.63, 46.35], [1.65, 1.39, 44.33], [3.67, 0.06, 44.31], [3.67, 10.33, 42.29], [1.65, 2.77, 42.33], [1.64, 1.41, 40.36], [3.66, 0.08, 40.36], [3.66, 10.35, 38.4], [1.64, 2.8, 38.4], [1.64, 1.41, 36.44], [3.66, 0.08, 36.44], [3.66, 10.35, 34.48], [1.64, 2.8, 34.48], [1.67, 1.37, 32.55], [3.69, 0.01, 32.47], [3.58, 10.3, 30.44], [1.64, 2.91, 30.72], [1.49, 1.3, 29.07], [3.51, 0.21, 28.62]], "largest_force_eV_per_A": 0.072}, "run_times": ["structure search with the learned potential PET-MAD and D3 (96 atoms): 293 s on 16 vCPUs (AMD EPYC).", "r²SCAN+rVV10 potentials and edges of a bulk crystal in our DFT code, 2 runs (4 to 8 atoms): 5 s each on 16 vCPUs (AMD EPYC).", "HSE06 band edges of a bulk crystal in our DFT code, 2 runs (4 to 8 atoms): 7 to 14 s each on 16 vCPUs (AMD EPYC, Intel Xeon).", "r²SCAN+rVV10 relaxation of a slab in our DFT code, 5 runs (40 to 96 atoms): 52 to 340 s each on 16 vCPUs (Intel Xeon).", "r²SCAN+rVV10 single point of a slab in our DFT code, 5 runs (40 to 96 atoms): 16 to 229 s each on 16 vCPUs (Intel Xeon)."]}